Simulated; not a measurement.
{"series": "Adsorption of the methylaluminium chlorides on amorphous Al₂O₃ with 7.2 F per nm²", "what_changes": "the number of Cl", "about": "These values are gathered from the members' own records, and the series may have further members that aren't given here. A pair of members is compared in the methods that have both. The methods disagree on it if two put it in opposite orders, each by more than any stated margin, and it's otherwise too close to tell if one is within that margin. Signs are counted likewise. A percentage is null where the mean size is within the margin. Agreement between methods doesn't show that they're right.", "quantities": [{"quantity": "adsorption energy, in eV", "methods_and_checks": ["Plane-wave PAW DFT, with one adsorbate in a periodic slab's cell. A learned potential proposed the poses, r²SCAN+rVV10 relaxed the best, and the other functionals took its lowest structure, which they relaxed again on metals and left as it was elsewhere, so another form may be lower in them. Each value is for the lowest structure found in which the adsorbate stays whole, counted from the clean slab and the free adsorbate, and is negative for binding. A member that reacted in every start, or in effect in its lowest structure, is missing. Reactions weren't searched for and no barrier was calculated, so a member with no remark on a lower product may be only metastable too. Members can also differ in their cell, as each one's coverage shows, and unlike surfaces in their slab's thickness and in how fully they're ended."], "members": [{"member": "AlMe3", "note": "0.9 per nm²; Al bonded to the surface's F at 1.81 Å, with 1 Al–C bond much stretched, with 1 Al–O and 1 Al–F bonds of the slab opened; counted from a metastable form of the clean slab; counted from the monomer, though its vapour can be largely dimers; the search also met a lower product of a reaction, at -2.04 eV in r²SCAN+rVV10; its class is unchecked against measurements; its own record has a doubt", "r²SCAN+rVV10": -1.47, "rev-vdW-DF2": -1.33, "RPBE-D3": -1.32, "HSE06-D3": -1.47, "ωB97M-V": -1.44}, {"member": "AlMe2Cl", "note": "0.9 per nm²; Al bonded to the surface's F at 1.84 Å, with 1 Al–F bond of the slab opened; counted from a metastable form of the clean slab; counted from the monomer, though its vapour can be largely dimers; its class is unchecked against measurements", "r²SCAN+rVV10": -1.97, "rev-vdW-DF2": -1.78, "RPBE-D3": -1.72, "HSE06-D3": -2.0, "ωB97M-V": -1.96}, {"member": "AlCl3", "note": "0.9 per nm²; Al bonded to the surface's O at 1.78 Å, with 1 Al–O and 1 Al–F bonds of the slab opened, reaching below the outermost atoms; counted from a metastable form of the clean slab; counted from the monomer, though its vapour can be largely dimers; its class is unchecked against measurements", "r²SCAN+rVV10": -2.58, "rev-vdW-DF2": -2.26, "RPBE-D3": -2.06, "HSE06-D3": -2.56, "ωB97M-V": -2.57}], "agreement": {"margin": 0.05, "all methods": {"on_each_member's_sign": {"agree": 3, "disagree": 0}, "on_each_pair's_order": {"agree": 3, "disagree": 0}}, "rev-vdW-DF2 against r²SCAN+rVV10": {"on_each_member's_sign": {"agree": 3, "disagree": 0}, "on_each_pair's_order": {"agree": 3, "disagree": 0}, "mean_difference": 0.217, "mean_absolute_difference_as_percent_of_the_mean_size": 10.8, "mean_absolute_difference_in_changes_between_members_as_percent_of_their_mean_size": 16.2}, "RPBE-D3 against r²SCAN+rVV10": {"on_each_member's_sign": {"agree": 3, "disagree": 0}, "on_each_pair's_order": {"agree": 3, "disagree": 0}, "mean_difference": 0.307, "mean_absolute_difference_as_percent_of_the_mean_size": 15.3, "mean_absolute_difference_in_changes_between_members_as_percent_of_their_mean_size": 33.3}, "HSE06-D3 against r²SCAN+rVV10": {"on_each_member's_sign": {"agree": 3, "disagree": 0}, "on_each_pair's_order": {"agree": 3, "disagree": 0}, "mean_difference": -0.00333, "mean_absolute_difference_as_percent_of_the_mean_size": 0.8, "mean_absolute_difference_in_changes_between_members_as_percent_of_their_mean_size": 4.5}, "ωB97M-V against r²SCAN+rVV10": {"on_each_member's_sign": {"agree": 3, "disagree": 0}, "on_each_pair's_order": {"agree": 3, "disagree": 0}, "mean_difference": 0.0167, "mean_absolute_difference_as_percent_of_the_mean_size": 0.8, "mean_absolute_difference_in_changes_between_members_as_percent_of_their_mean_size": 1.8}}}]}